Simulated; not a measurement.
{"film": "amorphous In–Zn oxide (In:Zn = 2:1)", "defect": "one added Cl", "series": "Added Cl atoms in amorphous In–Zn oxide (In:Zn = 2:1), from site to site", "method": "Plane-wave PAW DFT in our DFT code, at the one k-point (¼, ¼, ¼) and at the film's own fixed lattice. r²SCAN found the structures, with the middle of a smooth cutoff at 330 eV in the searches and then at 540 eV. HSE06, DD-PBE0 and HISS are single points at those structures, at 510 eV. DD-PBE0 has 1/ε∞ = 0.246 of exact exchange, by the film's calculated ε∞, and HISS is a double range-separated hybrid. An even number of electrons was relaxed without spin, and then tested for a lower magnetic state in r²SCAN, but not in the hybrids. \"HSE06, relaxed\" is no single point, but has each structure converged again in HSE06. At each charge DFT relaxed starting structures about the site. Where a first round of those gave a form of the wanted sort, with an even number of electrons, a learned potential proposed more. The lowest form of that sort was taken, which needn't be the lowest in the cell. Where hops were searched, it then settled, step by step, into any lower minimum that it reaches with its charge kept, either over less than 0.2 eV or, if that minimum is no hop away, by a way no higher than its lowest hop. The film wasn't annealed about it. Only the ion Cl⁻ was searched, between the film's atoms or in the place of an O that it pushes out. The first starts lay within about 3.5 Å of the chosen O, and were followed wherever they relaxed to. A hop moves the defect by over 1.5 Å, or changes which anions are bonded to each other. It keeps its charge all the way, and in r²SCAN has a barrier back of at least 0.15 eV. Ways on which the charge leaves for a band weren't aimed at, and don't count. A move of under 2.5 Å counts only if the ion both loses a metal and gains one. Changing places with an O was hardly searched. A hop may only cross the void that it's in, and leaving that can take several times as much, so the lowest doesn't show how mobile it is. A hop's barrier is r²SCAN's highest saddle over the start, with no zero-point energy or correction for images. Where it has several, those within 0.1 eV of that one were tested too, and some lower ones, as where its prefactor is large. Its rate adds the waiting time over any of them that lengthens the wait by a quarter or more in some method. An untested one may still be the slowest. A rate is along that one way, and counts no time in any minimum but the start. A hop's end may fall further. A single hop may be undone, so these aren't the activation energies of diffusion. Climbing-image nudged elastic bands (NEBs) ran towards the likeliest neighbouring minima. A saddle was sought at each hump, and any that converged was relaxed down both sides, until saddles, or NEBs with no hump, joined the two ends, or a few rounds had run. The lowest hops found are given, with each sort of end in turn. Rates are from harmonic transition-state theory with quantum modes and no thermal expansion, times Skodje and Truhlar's tunnelling factor for a parabolic barrier. A prefactor is one saddle's rate divided by exp(−barrier/kT), so it includes the zero-point energy, which the barrier leaves out. Every method's rate has r²SCAN's prefactor, in which any other mode within 15 cm⁻¹ of zero counts as 15. The modes are the whole cell's, at the lower cutoff. Structures and charges are r²SCAN's. A way that was still unjoined after a few rounds of NEBs was dropped, unless those put it under every joined hop, in which case more were run. In, Ga and Zn count as bonded to O, F or N within 2.65, 2.35 and 2.5 Å, and to Cl within 0.35 more. Two anions are bonded within 2.1 Å, or 2.3 with Cl. A metal's count of O leaves out an added O₂. Its bond to O is broken or made if it passes that length by 0.15 Å on both sides.", "film's_making": "The film is modelled by 8 cubic, periodic and stoichiometric cells of 168 atoms, with no surface and no hydrogen of their own. A learned potential cooled each from a melt, at 30 K/ps from 1,900 to 700 K, at no pressure. Most compositions were cooled more slowly, but those like this one then tend to crystallise. r²SCAN relaxed the cells to zero pressure, though a cube keeps a shear stress of about 1 GPa, and aged them: it put a vacancy (neutral, and +2) or a proton at each O, or a hydride beside each metal atom, relaxed, undid that and relaxed again, and kept any form that was over 0.04 eV lower with no O–O or metal–metal bond. A wider search can still find lower ones. A sputtered or ALD film isn't made so, and its structure may differ.", "known_errors": "At 14 sites of seven such defects in two compositions, r²SCAN's search was repeated with about twice the starts and paths. Two, of F and Cl in an O's place, found lower starts and hadn't ended. Of the others' 14 lowest barriers, eight stayed within 0.05 eV, and six fell, by 3 to 23%, so a lower hop is often missed. Converged again in cells four times as large, in r²SCAN at the lower cutoff, 13 barriers moved by 0.06 eV (root mean square; 4% of their mean), and one of them by about 20%. Another, which moves 26 atoms, didn't converge there. At the same structures, 94 r²SCAN barriers, none of them O₂'s, differed in VASP by 0.05 eV (root mean square; 4% of their mean), and the oxide ion's by 9%. Against the RPA at the same structures, 131 barriers of F, Cl, N₂ and the oxide ion differed by 8% in r²SCAN, 4% in HSE06, 5% in DD-PBE0 and 14% in HISS (root mean squares, over their mean of 1.3 eV). These defects' prefactors weren't tested, and nor was the harmonic approximation.", "lab_check": "We know of no measured barrier or rate that is surely this defect's, so these values are unchecked.", "cell": {"atoms": "In48 Zn24 O96", "side_Å": 13.03, "film's_density_g/cm³": 6.48}, "site": "cell 3, site 109, an O that was chosen at random, apart from its cell's others", "charges": [{"charge": "−1", "start": {"it_is": "a chloride ion", "its_anions": [{"atom": "Cl", "its_metals_(and_how_many_O_each_has)": "Zn at 2.60 Å (3 O), In at 2.62 Å (4 O), In at 2.86 Å (5 O)", "Bader_charge_e": -0.7}]}, "search": "21 relaxations at neighbouring places, 30 NEBs and 11 saddles, some of which may be the same", "hops": [{"hop": "Cl moves to another place", "its_move_Å": 4.06, "its_metals": {"kept": "none", "lost": "In2Zn", "gained": "In3Zn"}, "saddles_on_the_way": 2, "film's_change": {"furthest_move": "Cl by 4.06 Å", "move_over_0.5_Å": "1 Cl, 4 O, 2 Zn and 1 In", "bonds_broken": "3 In–O and 4 Zn–O", "bonds_made": "4 In–O and 4 Zn–O"}, "saddle": {"its_unstable_mode_moves_most": "Cl", "its_anions": [{"atom": "Cl", "its_metals_(and_how_many_O_each_has)": "In at 2.56 Å (5 O), In at 2.65 Å (5 O), In at 2.78 Å (4 O)", "Bader_charge_e": -0.68}], "atoms_within_3.5_Å_of_the_moving_Cl_xyz": "Cl 0.00 0.00 0.00; In -2.50 0.43 0.29; In -0.33 -1.11 -2.38; O 1.65 -1.06 -1.83; In 2.51 -0.33 1.15; O -1.54 1.85 1.47; In 0.45 2.62 1.55; O 1.56 1.03 2.47; O -2.68 -0.70 -1.48; O -0.90 -0.72 3.08; O 1.77 -2.20 1.71; O 3.13 1.04 -0.32; O -0.95 0.71 -3.21", "imaginary_wavenumber_cm⁻¹": 70}, "end": {"it_is": "a chloride ion", "its_anions": [{"atom": "Cl", "its_metals_(and_how_many_O_each_has)": "Zn at 2.54 Å (4 O), In at 2.54 Å (5 O), In at 2.81 Å (5 O), In at 2.90 Å (5 O)", "Bader_charge_e": -0.69}]}, "end_over_the_start_eV": {"r²SCAN": 1.93, "HSE06": 1.94, "DD-PBE0": 1.94, "HISS": 1.92, "HSE06, relaxed": 1.93}, "barrier_eV": {"r²SCAN": 2.43, "HSE06": 2.38, "DD-PBE0": 2.39, "HISS": 2.3, "HSE06, relaxed": 2.36}, "barrier's_range_across_methods": {"eV": 0.13, "percent_of_their_mean": 5}, "zero-point_change_eV": 0.01, "rates": {"100 °C": {"prefactor_THz": 27.0, "log10_of_the_rate_per_second": {"r²SCAN": -19.3, "HSE06": -18.7, "DD-PBE0": -18.8, "HISS": -17.6, "HSE06, relaxed": -18.4}, "range_in_decades": 1.7}, "250 °C": {"prefactor_THz": 33.0, "log10_of_the_rate_per_second": {"r²SCAN": -9.8, "HSE06": -9.4, "DD-PBE0": -9.5, "HISS": -8.6, "HSE06, relaxed": -9.2}, "range_in_decades": 1.2}, "400 °C": {"prefactor_THz": 36.0, "log10_of_the_rate_per_second": {"r²SCAN": -4.6, "HSE06": -4.2, "DD-PBE0": -4.3, "HISS": -3.6, "HSE06, relaxed": -4.1}, "range_in_decades": 1.0}}}, {"hop": "Cl moves to another place", "its_move_Å": 2.98, "its_metals": {"kept": "In2Zn", "lost": "none", "gained": "Zn"}, "saddles_on_the_way": 1, "film's_change": {"furthest_move": "Cl by 2.98 Å", "move_over_0.5_Å": "1 Cl, 1 O and 1 Zn", "bonds_broken": "2 In–O and 3 Zn–O", "bonds_made": "2 Zn–O"}, "saddle": {"its_unstable_mode_moves_most": "Cl", "its_anions": [{"atom": "Cl", "its_metals_(and_how_many_O_each_has)": "In at 2.34 Å (5 O), Zn at 2.39 Å (3 O), In at 2.59 Å (4 O), In at 2.97 Å (5 O)", "Bader_charge_e": -0.65}], "atoms_within_3.5_Å_of_the_moving_Cl_xyz": "Cl 0.00 0.00 0.00; In 0.93 1.56 -1.47; Zn -1.14 -1.09 1.79; O -0.70 -2.43 0.43; In 0.54 -2.16 -1.33; O -0.10 2.80 -0.07; O -0.59 0.51 2.70; O 1.64 -0.63 -2.28; In -1.21 2.21 1.57; O -2.92 1.29 0.55; O 2.98 1.35 -0.76; O 2.69 0.21 2.21", "imaginary_wavenumber_cm⁻¹": 121}, "end": {"it_is": "a chloride ion", "its_anions": [{"atom": "Cl", "its_metals_(and_how_many_O_each_has)": "Zn at 2.38 Å (4 O), Zn at 2.45 Å (4 O), In at 2.64 Å (4 O), In at 2.77 Å (5 O)", "Bader_charge_e": -0.68}]}, "end_over_the_start_eV": {"r²SCAN": 1.25, "HSE06": 1.17, "DD-PBE0": 1.18, "HISS": 1.17, "HSE06, relaxed": 1.17}, "barrier_eV": {"r²SCAN": 2.43, "HSE06": 2.33, "DD-PBE0": 2.34, "HISS": 2.31, "HSE06, relaxed": 2.31}, "barrier's_range_across_methods": {"eV": 0.12, "percent_of_their_mean": 5}, "zero-point_change_eV": 0.03, "rates": {"100 °C": {"prefactor_THz": 4.5, "log10_of_the_rate_per_second": {"r²SCAN": -20.1, "HSE06": -18.8, "DD-PBE0": -19.0, "HISS": -18.5, "HSE06, relaxed": -18.6}, "range_in_decades": 1.6}, "250 °C": {"prefactor_THz": 5.3, "log10_of_the_rate_per_second": {"r²SCAN": -10.7, "HSE06": -9.7, "DD-PBE0": -9.8, "HISS": -9.5, "HSE06, relaxed": -9.6}, "range_in_decades": 1.1}, "400 °C": {"prefactor_THz": 5.7, "log10_of_the_rate_per_second": {"r²SCAN": -5.4, "HSE06": -4.7, "DD-PBE0": -4.8, "HISS": -4.5, "HSE06, relaxed": -4.6}, "range_in_decades": 0.9}}}], "barriers_of_the_other_hops_that_were_found,_in_r²SCAN_at_the_lower_cutoff_eV": [2.44, 2.45]}], "note_on_the_runs": "A run of rough relaxations has up to four, with the time of all and the steps of the longest.", "run_times": ["rough r²SCAN relaxations of a search, in our DFT code, 6 runs (169 atoms): 122 to 1,370 s each on 4 vCPUs (AMD EPYC, Intel Xeon).", "rough r²SCAN bands, with their saddles and descents, in our DFT code, 30 runs (169 atoms): 260 to 2,737 s each on 4 vCPUs (AMD EPYC, Intel Xeon).", "r²SCAN saddle search and single point, in our DFT code, 2 runs (169 atoms): 218 to 225 s each on 8 vCPUs (AMD EPYC).", "single points in HSE06, DD-PBE0, HISS, with the search for lower states, in our DFT code, 4 runs (169 atoms): 41 to 46 s each on one H100.", "HSE06 saddle search and single point, in our DFT code, 2 runs (169 atoms): 32 to 36 s each on one H100.", "r²SCAN relaxation and single point, in our DFT code, 2 runs (169 atoms): 174 to 249 s each on 8 vCPUs (AMD EPYC).", "HSE06 relaxation and single point, in our DFT code, 2 runs (169 atoms): 23 to 24 s each on one H100.", "the whole cell's rough r²SCAN force constants, by finite differences, in our DFT code, 3 runs (169 atoms): 189 to 268 s each on one H100."]}